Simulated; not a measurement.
{"formula": "PtGeAs", "space_group": "Pbca", "property": "Bader charges", "method": {"name": "r²SCAN, with Bader's analysis of the density", "program": "our DFT code", "known_error": "In our tests on over 100 crystals, our DFT code's and VASP's mean charges of an element differed by 0.01 e in the median, and by about 0.3 e at most, in perchlorates, where our DFT code's match a calculation with all the electrons."}, "notes": ["A Bader charge is not an oxidation state: in a salt it's usually smaller, and in an alloy it also counts how the atoms share the space.", "Our own script averages the atoms' charges, and gives any maximum of the density on a bond between two like atoms of a non-metal or metalloid to those atoms.", "The values leave out spin–orbit coupling."], "caution": "The crystal's structure or ground state is in some doubt; see the notes after the results.", "values": {"mean_charges_e": {"Pt": -0.6, "Ge": 0.62, "As": -0.02}, "mean_basin_volumes_Å3": {"Pt": 19.9, "Ge": 15.2, "As": 18.9}}, "structure": {"cell": {"a": 6.209, "b": 6.229, "c": 11.161}, "sites": [["Pt", "8c", 0.004, 0.1143, 0.1171], ["Ge", "8c", 0.137, 0.2464, 0.4207], ["As", "8c", 0.1187, 0.0041, 0.6734]], "relaxed_in": "r²SCAN", "starting_structure": "a guess, made by putting other elements into another crystal's structure, and relaxing or resizing it with learned potentials"}, "ground_state": {"method": "r²SCAN", "program": "our DFT code", "energy_above_hull_meV_per_atom": 0, "magnetic_order": "none"}, "notes_on_the_results": {"notes": ["The remaining notes are on the crystal's structure and ground state.", "The ground state's band edges weren't searched for again with spin–orbit coupling, so its gap with that may be too wide.", "In r²SCAN, a gap as narrow as this crystal's is often half the real one, or less."]}, "run_times": {"this_property": ["Our DFT code, r²SCAN single point with Bader charges (24 atoms, 90 k-points): 23 s on 16 vCPUs (Intel Xeon)."]}}